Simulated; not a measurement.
{"reaction": "GaH2(CH3) + H2 → GaH3 + CH4", "what": "Hydrogenolysis in the gas: one H of H2 takes the place of CH3 on Ga, and that leaves with the other.", "about": "One reaction of two uncharged molecules in the gas. The first is a precursor for atomic layer or chemical vapour deposition, a fragment of one or the product of its earlier exchanges, and the other a co-reactant, etchant, by-product or radical that it may meet. Such reactions run where doses overlap, and are only analogues of those on a surface. The reaction was listed by rule, so the same pair may react faster in another way, and its molecules may never have been made. Each is taken as a monomer, though some, such as BH3 and many of Al's, dimerise. Formulas show which atoms are joined, and no multiple bonds.", "method": {"program": "PySCF 2.15.1, in Gaussian basis sets with density fitting. Elements beyond Kr have scalar-relativistic core potentials, and lighter ones no relativity.", "search": "The learned potential OrbMol-v2 searched each molecule's shapes, conformers and spins. It sought the path from random guesses with the bonds half made, and by drawing the free molecules together, and followed each saddle down on both sides. Isomers of one complex are taken to interconvert freely.", "structures": "The lowest few forms of each molecule and the lowest path's saddles were relaxed in ωB97X-D3(BJ), in def2-TZVP with def2-SVP on C and H. So were that path's intermediates, and the reactants' complex and the deepest one where the potential binds them by over 34 kJ/mol, in one whole spin. That functional also gave the harmonic vibrations (by finite differences), the dipoles, the Mayer bond orders and the Hirshfeld charges, whose free atoms are spherical, spin-restricted Hartree–Fock ones.", "energies": "Single points on those structures in def2-TZVPD, with no counterpoise correction. ωB97M-V is the main method, and each molecule has the spin that is lowest in it. Open shells are unrestricted, and so is a singlet saddle, pair's complex or molecule with a partly filled d shell, where ωB97X-D3(BJ) finds that lower. Those states were tested for stability only in that functional, from which the others start. The d⁰ molecules of Cr, Ru and Os were tested too, unless a doubt says otherwise, but are taken as open shells only where all four functionals prefer that by 8 kJ/mol or more, since exact exchange favours it. Other singlet molecules are restricted and untested. r²SCAN has no exact exchange, and usually puts barriers too low. Spin–orbit coupling is left out, but for the levels of free O, OH and halogen atoms, which are from separate first-order PBE0 runs in our DFT code.", "CCSD(T)": "On restricted Hartree–Fock orbitals with a frozen core, in def2-TZVPP, plus MP2's change on going to def2-QZVPP. It isn't extrapolated to a complete basis. Transition metals' outer s and p shells, and the d shells of Ga to Br and In to I, are correlated in these valence bases with no counterpoise correction, which overbinds their saddles and complexes (by up to 26 kJ/mol, or 39%, in a few tests in MP2).", "thermal_terms": "Ideal gases at 1 bar, of rigid rotors with unscaled harmonic vibrations, each in one conformer. The entropy of modes under about 100 cm⁻¹ is damped by Grimme's formula. All the methods share these terms.", "rates": "Transition-state theory from the free reactants over each saddle, with Eckart's tunnelling. That is in series with their meeting, as hard spheres 5 Å across, and with the products' parting, by detailed balance with such a meeting (or for a single product, with its falling apart at kT/h). They're forward rates, in the limit of high pressure, with any complex in a steady state. An error of 10 kJ/mol changes one eightfold at 300 °C. The shared entropies' error can be tenfold too, and isn't in the spread."}, "known_errors": ["Against measurements on small molecules, ωB97M-V missed three of our five marks. Its reaction enthalpies are off by 7 kJ/mol on average (8%) in 27 cases with no transition metal, which passed, and by 20 (24%) in 14 with one, which missed. Its 16 rates of abstraction are off threefold on average, which passed. Its 12 other rates are off twentyfold, and their changes between like cases by 106%, which missed. The worst are its only two of transition metals: Ti(NMe2)4 with NH3 is ten million times too slow, for no known reason, and Fe(CO)4 with H2, which changes spin, 20,000 times too fast. Its 20 activation energies are off by 7 kJ/mol (42%), which missed. In that order CCSD(T), which lacks that Ti case, is off by 6%, 16%, elevenfold, eightfold and 21%. Four more cases have no calculated rate. Nearly all the rates are of silanes and germanes, and none is of Mo, W, Ru, Rh or Ir, nor of an exchange between centres, a silylation, an addition to an oxo or a transfer of O.", "In 47 random cases with a rate, most of them small, a separate search from other random starts gave one over ten times higher in 1 (2%), by 300,000 times, and over ten times lower in 2.", "DFT refines only the potential's lowest saddle for a stage, unless that fails. "], "molecules": {"GaH2(CH3)": {"spin": "singlet", "reacting_bonds": ["Ga–C 1.96 Å, order 1.04"], "charges_e": ["Ga +0.43"], "dipole_D": 0.77, "symmetry_number": 2}, "H2": {"spin": "singlet", "reacting_bonds": ["H–H 0.76 Å, order 1.00"], "dipole_D": 0.0, "symmetry_number": 2}, "GaH3": {"spin": "singlet", "reacting_bonds": ["Ga–H 1.57 Å, order 0.96"], "charges_e": ["Ga +0.40"], "dipole_D": 0.0, "symmetry_number": 6}, "CH4": {"spin": "singlet", "reacting_bonds": ["H–C 1.10 Å, order 1.00"], "dipole_D": 0.0, "symmetry_number": 12}}, "reaction_enthalpy_at_298_K_kJ_mol": {"ωB97M-V": -25.4, "PW6B95-D3(BJ)": -25.8, "PBE0-D3(BJ)": -25.3, "r²SCAN-D4": -22.8, "CCSD(T)": -21.1, "range": "4.7 kJ/mol, 20% of their mean size", "signs": "agree"}, "of_which_zero_point_kJ_mol": 13.3, "reaction_entropy_at_298_K_J_mol_K": -6.0, "ωB97M-V_reaction_free_energy_at_1_bar_kJ_mol": {"100 °C": -23.3, "200 °C": -22.6, "300 °C": -21.5, "400 °C": -20.2}, "paths": [{"whole_spin": "singlet", "tries": 192, "path": "The lowest found. A lower one may exist.", "stages": [{"saddle_between": "the reactants' complex and the products' complex, by descents in DFT", "imaginary_mode_cm-1": "1522i", "enthalpy_over_the_free_reactants_at_298_K_kJ_mol": {"ωB97M-V": 132.6, "PW6B95-D3(BJ)": 128.5, "PBE0-D3(BJ)": 114.7, "r²SCAN-D4": 109.3, "CCSD(T)": 132.3, "range": "23.3 kJ/mol, 19% of their mean size", "signs": "agree"}, "of_which_zero_point_kJ_mol": 13.1, "entropy_at_298_K_J_mol_K": -120.2, "parting": ["Ga–C 2.19 Å, order 0.61", "H–H 1.07 Å, order 0.38"], "forming": ["Ga–H 1.76 Å, order 0.49", "H–C 1.50 Å, order 0.30"], "other_bonds_between_the_two": ["Ga–H 1.67 Å, order 0.32"], "charge_on_the_first_reactants_atoms_e": 0.01, "structure_Å": "Ga 0.00 0.00 0.00; C 1.60 -0.41 1.43; H 1.89 0.37 2.15; H 2.49 -0.95 1.09; H 0.98 -1.14 1.98; H -1.06 0.90 0.69; H -0.10 -1.20 -0.98; H 1.26 1.07 -0.61; H 1.57 0.52 0.25"}]}], "rates": {"°C": [100, 200, 300, 400], "log10_rate_constant_cm3_per_molecule_and_s": {"ωB97M-V": [-30.4, -26.7, -24.2, -22.5], "PW6B95-D3(BJ)": [-29.8, -26.3, -23.9, -22.1], "PBE0-D3(BJ)": [-27.9, -24.8, -22.6, -21.1], "r²SCAN-D4": [-27.1, -24.2, -22.1, -20.7], "CCSD(T)": [-30.3, -26.7, -24.2, -22.4], "range": [3.3, 2.5, 2.1, 1.8]}, "ωB97M-V_log10_chance_per_collision": [-21.6, -18.0, -15.5, -13.8], "ωB97M-V_limited_at_300_°C_by": "a saddle", "ωB97M-V_tunnelling_factor_at_the_highest_saddle": [7.6, 2.9, 2.0, 1.6]}, "run_times": ["search over shapes, conformers and spins, with the learned potential OrbMol-v2, 4 runs (2 to 7 atoms): 9 to 16 s each on 4 vCPUs (AMD EPYC, Intel Xeon).", "ωB97X-D3(BJ) relaxations and vibrations, and single points in four functionals, in PySCF, 4 runs (2 to 7 atoms): 8 to 75 s each on 4 vCPUs (AMD EPYC, Intel Xeon).", "search for a reaction's path, with the learned potential OrbMol-v2, 2 runs (9 atoms): 98 to 330 s each on 16 vCPUs (AMD EPYC, Intel Xeon).", "ωB97X-D3(BJ) saddle search and vibrations, and single points in four functionals, in PySCF (9 atoms): 226 s on 4 vCPUs (Intel Xeon).", "CCSD(T) in a triple-zeta basis, and MP2 in that and a quadruple-zeta one, in PySCF (9 atoms): 48 s on 8 vCPUs (AMD EPYC).", "CCSD(T) in a triple-zeta basis, and MP2 in that and a quadruple-zeta one, in PySCF, 4 runs (2 to 7 atoms): 4 to 87 s each on 4 vCPUs (AMD EPYC, Intel Xeon)."]}